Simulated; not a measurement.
{"property": "nucleation of a metal on a surface: a small cluster, flat against heaped", "metal": "Co", "atoms": 5, "substrate": "bare GaN(10-10)", "series": ["Co clusters on bare GaN(10-10), by the number of atoms", "Clusters of 5 atoms on bare GaN(10-10), by the metal", "Clusters of 5 Co atoms, by the substrate"], "slab": "The slab was cut from the bulk crystal, with 4 bilayers and a bare, relaxed back. The lowest 2 are held. Its cell has 96 atoms.", "method": "Plane-wave PAW DFT, with a dipole correction, a 2×2 k-mesh and 0.03 eV of Gaussian smearing, from which the energies are extrapolated to none. r²SCAN+rVV10 (cutoff 510 eV) chose the structures. PBEsol (510 eV) and rev-vdW-DF2 (510 eV) relaxed those again wherever they give a value, with no wider search. All are on r²SCAN+rVV10's lattice. In the DFT code each final energy had a search for lower electronic states with collinear spins, which doesn't try every magnetic order. There is no spin–orbit, zero-point or thermal term, and no vibrations were calculated. The free atom is in each method's lowest state, which needn't be the real atom's.", "search": "The learned potentials PET-MAD-S v1.6.0 and PET-OMat-S v1.0.0 (with D3) and a third one relaxed 490 random, grown and altered starts, and any that split or came within 4.3 Å of its periodic image was dropped. r²SCAN+rVV10 at 450 eV on a 1×1 k-mesh shifted off Γ began to relax 22 of their low structures, and went on with 8, of which 3 had the full settings. A potential also chose some of the relaxations' steps, but every structure here ends on DFT's own forces (at most 0.06 eV/Å, or 0.08 in the other relaxed methods). In PBEsol and rev-vdW-DF2 the lone adatom is a lower one, at another site or spin than the one that is printed, from a separate search for its diffusion in the same cell. The clusters had no such search, so that is left out of the agreement on the binding's sign.", "definitions": "A cluster is heaped if an atom sits on top of others, or stands over 1.2 Å above one and clearly further from the slab, so an upright one counts. Any other is called flat, and can be tilted, puckered or even three-dimensional. Either may be a saddle. One under which a bond of the slab has parted counts apart, as reacted. Reactions, alloying and defects weren't searched for. But for their difference, the energies are of the lower of flat and heaped, and a positive binding is a gain.", "known_errors": "This method missed our own marks against measurements. In r²SCAN+rVV10, dimers' binding on metals had a median error of 47% (0.09 eV; always guessing the measured median gives 34%), too strong in 6 of 14, with the right sign in 10 of 11 changes over 0.1 eV. Lone atoms' binding, nearly all on metals, had a median error of 26% (0.53 eV; always guessing the measured median gives 15%), too strong in 21 of 26, with the right sign in 48 of 62 changes over 0.1 eV. Whether the flat cluster of six is the lower gave the observed wetting in 50 of 59 pairs, and wrongly said 'wets' in 9 and 'does not wet' in 0, while guessing that metals alone are wetted gets 50. No nitride, silica or passivated face was among these. A search of twice the effort from another seed, on 25 random pairs of this sort, ended over 0.1 eV lower for 8 of 129 structures and as much higher for 1 (by at most 1.2 eV, or 11% of that one's binding against free atoms). It found 6 forms that the first hadn't, and missed 3. With a denser mesh (and a metal one layer thicker) or a wider sheet, the binding per atom of 12 clusters of four against free atoms moved by at most 0.09 eV (2%). Heaped less flat moved by at most 0.11 eV (10% of its mean size), but for one case whose new search missed the lowest heap, by 2.0 eV.", "doubts": ["Some of these results are doubtful; see the notes after them."], "energies_eV": {"heaped less flat, for the whole cluster (positive if flat is lower)": {"r²SCAN+rVV10": 0.44, "PBEsol": 0.42, "rev-vdW-DF2": 0.51}, "binding per atom, against lone adatoms": {"r²SCAN+rVV10": 0.74, "PBEsol": 1.04, "rev-vdW-DF2": 0.99}, "binding of the last atom, against a lone adatom": {"r²SCAN+rVV10": 1.16, "PBEsol": 1.44, "rev-vdW-DF2": 1.46}, "energy per atom over the bulk metal": {"r²SCAN+rVV10": 1.36, "PBEsol": 1.61, "rev-vdW-DF2": 1.42}, "binding per atom, against free atoms": {"r²SCAN+rVV10": 3.54, "PBEsol": 4.21, "rev-vdW-DF2": 3.75}, "binding against two clusters, of 3 and 2 atoms": {"r²SCAN+rVV10": 1.12, "PBEsol": 1.18, "rev-vdW-DF2": 0.94}}, "agreement_on_the_sign": {"heaped less flat, for the whole cluster (positive if flat is lower)": "all 3 methods agree"}, "changes_of_form": ["The methods' values for the flat cluster are of unlike magnetic states, whose atoms' moments sum to 10.9 μB in r²SCAN+rVV10, 1.2 μB in PBEsol and 8.9 μB in rev-vdW-DF2."], "structures_in_r²SCAN+rVV10": {"surface_cell_ang": [[10.85, 0.0], [-4.94, 9.09]], "flat": {"shape": "planar", "raised_atoms": 0, "distances_between_neighbours_ang": [2.12, 2.32, 2.37, 2.38, 2.4, 2.47], "each_atom's_nearest_in_the_slab_ang": ["N 1.94", "Ga 2.56, Ga 2.57", "N 1.90", "N 1.97", "N 1.92"], "heights_over_the_clean_slab's_highest_atom_but_H_ang": [1.56, 2.22, 1.79, 1.57, 1.82], "largest_move_of_a_slab_atom_but_H_ang": 0.48, "bader_charge_e": 1.01, "atoms'_Hirshfeld_moments_muB": [2.1, 2.0, 2.3, 2.2, 2.3], "moment_of_the_cell_muB": 11.0, "highest_filled_and_lowest_empty_level_on_the_mesh_from_the_vacuum_eV": [-4.29, -3.96], "binding_within_the_cluster_lifted_off_and_frozen_eV": 8.63, "binding_of_that_frozen_cluster_to_the_slab_eV": 9.05, "distance_to_its_periodic_image_ang": 6.2, "atoms_from_its_middle_ang": ["Co 2.03 -1.22 -0.23", "Co 0.03 -0.08 0.43", "Co -0.09 2.35 0.00", "Co -0.08 -2.30 -0.22", "Co -1.90 1.25 0.03"], "nearest_slab_atoms_ang": ["N 0.44 2.50 -1.82", "N -2.36 0.99 -1.82", "N 2.89 -2.04 -1.76", "N 0.12 -3.53 -1.75", "Ga -1.36 -0.71 -1.64", "Ga 1.33 0.73 -1.63", "Ga 1.17 -2.17 -2.70", "Ga -1.25 2.28 -2.69", "Ga 4.01 -0.68 -2.61", "N 0.26 -0.49 -2.78", "Ga -1.63 -3.73 -2.61"]}, "heaped": {"shape": "three-dimensional", "raised_atoms": 1, "distances_between_neighbours_ang": [2.24, 2.27, 2.29, 2.3, 2.31, 2.4, 2.54], "each_atom's_nearest_in_the_slab_ang": ["N 4.05", "Ga 2.51, Ga 2.54", "N 1.93", "N 1.93", "N 2.01, N 2.02"], "heights_over_the_clean_slab's_highest_atom_but_H_ang": [3.6, 2.18, 1.65, 1.6, 1.36], "largest_move_of_a_slab_atom_but_H_ang": 0.52, "bader_charge_e": 1.04, "atoms'_Hirshfeld_moments_muB": [2.3, 1.9, 2.2, 2.0, 2.2], "moment_of_the_cell_muB": 11.0, "highest_filled_and_lowest_empty_level_on_the_mesh_from_the_vacuum_eV": [-4.04, -3.63], "binding_within_the_cluster_lifted_off_and_frozen_eV": 9.09, "binding_of_that_frozen_cluster_to_the_slab_eV": 8.16, "distance_to_its_periodic_image_ang": 6.5, "atoms_from_its_middle_ang": ["Co 0.62 -0.91 1.52", "Co -0.36 0.57 0.10", "Co -0.58 -1.66 -0.43", "Co 1.64 -0.44 -0.47", "Co -1.32 2.43 -0.72"], "nearest_slab_atoms_ang": ["N 2.43 -1.12 -2.09", "N -0.36 -2.64 -2.07", "N -2.76 1.96 -2.05", "N -0.12 3.38 -2.03", "Ga -1.83 0.19 -1.90", "Ga -1.72 3.20 -3.08", "Ga 0.86 1.63 -1.86", "Ga 0.70 -1.26 -3.01", "Ga -2.12 -2.84 -2.90", "Ga 3.55 0.25 -2.90", "N -0.21 0.40 -3.06", "Ga 3.30 -2.73 -2.32", "Ga 0.51 -4.25 -2.33"]}}, "lone_adatom": {"binding_against_the_free_atom_eV": {"r²SCAN+rVV10": 2.8, "PBEsol": 3.18, "rev-vdW-DF2": 2.76}, "in_r²SCAN+rVV10": {"each_atom's_nearest_in_the_slab_ang": ["N 1.91"], "heights_over_the_clean_slab's_highest_atom_but_H_ang": [1.51], "largest_move_of_a_slab_atom_but_H_ang": 0.38, "bader_charge_e": 0.36, "atoms'_Hirshfeld_moments_muB": [2.7], "moment_of_the_cell_muB": 3.0, "highest_filled_and_lowest_empty_level_on_the_mesh_from_the_vacuum_eV": [-4.85, -3.71]}}, "free_atom's_unpaired_electrons": {"r²SCAN+rVV10": 3.0, "PBEsol": 3.0, "rev-vdW-DF2": 3.0, "HSE06+D3(BJ)": 3.0}, "bulk_metal_cohesive_energy_eV": {"r²SCAN+rVV10": 4.89, "PBEsol": 5.82, "rev-vdW-DF2": 5.17}, "fcc_Co_over_the_hcp_that_is_the_reference_eV": {"r²SCAN+rVV10": -0.04, "PBEsol": 0.02, "rev-vdW-DF2": 0.02}, "clean_slab_in_r²SCAN+rVV10": {"band_edges_from_the_vacuum_on_a_2x2_mesh_through_Gamma_eV": [-5.87, -3.91]}, "other_runs": "Those of the lone adatom, the clean slab and the other references are in this pair's record of two atoms, and each smaller cluster's in its own.", "notes_on_the_results": {"doubts": ["The lone adatom is only metastable. A separate search found one that stretches or opens a bond of the surface, and is more strongly bound by 0.60 eV in r²SCAN+rVV10 (18% of its binding).", "The program questioned the state or energy of the flat cluster of 4 in HSE06+D3(BJ) (dispersion_reference_change)."]}, "run_times": ["relaxations with a learned potential, and not DFT, 5 runs (101 atoms): 1 to 24 s each on one shared H100.", "search for a cluster's structures on the learned potential PET-MAD-S v1.6.0 (101 atoms): 798 s on 8 vCPUs (AMD EPYC).", "search for a cluster's structures on the learned potential PET-OMat-S v1.0.0 (101 atoms): 617 s on 8 vCPUs (AMD EPYC).", "r²SCAN+rVV10 points of a first look at a cluster, in the DFT code, 10 runs (101 atoms): 151 to 1,419 s each on 8 vCPUs (AMD EPYC, Intel Xeon).", "r²SCAN+rVV10 points of a first look at a cluster (first steps chosen on PET-MAD-S v1.6.0, corrected to them), in the DFT code, 8 runs (101 atoms): 131 to 319 s each on 8 vCPUs (AMD EPYC, Intel Xeon).", "r²SCAN+rVV10 points of a first look at a cluster (first steps chosen on PET-OMat-S v1.0.0, corrected to them), in the DFT code, 4 runs (101 atoms): 172 to 532 s each on 8 vCPUs (AMD EPYC, Intel Xeon).", "r²SCAN+rVV10 points that relax a cluster (first steps chosen on PET-MAD-S v1.6.0, corrected to them), in the DFT code, 3 runs (101 atoms): 506 to 805 s each on 8 vCPUs (AMD EPYC, Intel Xeon).", "r²SCAN+rVV10 points that relax a cluster, in the DFT code, 4 runs (101 atoms): 255 to 4,343 s each on 8 vCPUs (AMD EPYC, Intel Xeon).", "r²SCAN+rVV10 points that relax a cluster (first steps chosen on PET-OMat-S v1.0.0, corrected to them), in the DFT code (101 atoms): 1,676 s on 8 vCPUs (Intel Xeon).", "r²SCAN+rVV10 points that relax a cluster, with the search for lower states (first steps chosen on PET-MAD-S v1.6.0, corrected to them), in the DFT code, 2 runs (101 atoms): 2,741 to 3,570 s each on 16 vCPUs (Intel Xeon, Intel Xeon 6975P-C).", "r²SCAN+rVV10 points that relax a cluster, with the search for lower states, in the DFT code (101 atoms): 3,707 s on 16 vCPUs (Intel Xeon).", "PBEsol points that relax a cluster, with the search for lower states (first steps chosen on PET-MAD-S v1.6.0, corrected to them), in the DFT code, 2 runs (101 atoms): 1,051 to 1,574 s each on 16 vCPUs (AMD EPYC, AMD EPYC 9755).", "rev-vdW-DF2 points that relax a cluster, with the search for lower states (first steps chosen on PET-MAD-S v1.6.0, corrected to them), in the DFT code, 2 runs (101 atoms): 859 to 1,356 s each on 16 vCPUs (AMD EPYC, AMD EPYC 9755).", "r²SCAN+rVV10 single points of a cluster lifted off its slab, with the search for lower states, in the DFT code, 2 runs (5 atoms): 765 to 2,145 s each on 8 vCPUs (AMD EPYC 9755, Intel Xeon)."]}